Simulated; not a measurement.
{"series": "Adsorption of compounds of Zr on bare C54-TiSi₂(001)", "what_changes": "the ligands", "about": "These values are gathered from the members' own records, and the series may have further members that aren't given here. A pair of members is compared in the methods that have both. The methods disagree on it if two put it in opposite orders, each by more than any stated margin, and it's otherwise too close to tell if one is within that margin. Signs are counted likewise. A percentage is null where the mean size is within the margin. Agreement between methods doesn't show that they're right.", "quantities": [{"quantity": "adsorption energy, in eV", "methods_and_checks": ["Plane-wave PAW DFT, with one adsorbate in a periodic slab's cell. A learned potential proposed the poses, r²SCAN+rVV10 relaxed the best, and the other functionals took its lowest structure, which they relaxed again on metals and left as it was elsewhere, so another form may be lower in them. Each value is for the lowest structure found in which the adsorbate stays whole, counted from the clean slab and the free adsorbate, and is negative for binding. A member that reacted in every start, or in effect in its lowest structure, is missing. Reactions weren't searched for and no barrier was calculated, so a member with no remark on a lower product may be only metastable too. Members can also differ in their cell, as each one's coverage shows, and unlike surfaces in their slab's thickness and in how fully they're ended."], "members": [{"member": "ZrCl4", "note": "0.6 per nm²; Zr bonded to the surface's Si at 2.58 Å, with 2 Zr–Cl bonds much stretched; counted from a metastable form of the clean slab; its class is unchecked against measurements; its own record has a doubt", "r²SCAN+rVV10": -4.02, "rev-vdW-DF2": -3.83, "optB88-vdW": -3.84}, {"member": "Zr(NMe2)4", "note": "0.6 per nm²; Zr bonded to the surface's Si at 2.69 Å, with 1 Si–Si and 3 Si–Ti bonds of the slab opened; counted from a metastable form of the clean slab; its class is unchecked against measurements", "r²SCAN+rVV10": -3.63, "rev-vdW-DF2": -3.31}, {"member": "ZrCp(NMe2)3", "note": "0.6 per nm²; N bonded to the surface's Ti at 2.21 Å; counted from a metastable form of the clean slab; the search also met a lower product of a reaction, at -2.72 eV in r²SCAN+rVV10; its class is unchecked against measurements", "r²SCAN+rVV10": -2.49, "rev-vdW-DF2": -2.31}, {"member": "Zr(NEtMe)4", "note": "0.6 per nm²; N bonded to the surface's Ti at 2.10 Å; counted from another form of the clean slab, 0.09 eV below its first in r²SCAN+rVV10; counted from a metastable form of the clean slab; its class is unchecked against measurements", "r²SCAN+rVV10": -3.49, "rev-vdW-DF2": -3.23, "optB88-vdW": -3.41}], "agreement": {"margin": 0.05, "all methods": {"on_each_member's_sign": {"agree": 4, "disagree": 0}, "on_each_pair's_order": {"agree": 6, "disagree": 0}}, "rev-vdW-DF2 against r²SCAN+rVV10": {"on_each_member's_sign": {"agree": 4, "disagree": 0}, "on_each_pair's_order": {"agree": 6, "disagree": 0}, "mean_difference": 0.237, "mean_absolute_difference_as_percent_of_the_mean_size": 7.0, "mean_absolute_difference_in_changes_between_members_as_percent_of_their_mean_size": 10.4}, "optB88-vdW against r²SCAN+rVV10": {"on_each_member's_sign": {"agree": 2, "disagree": 0}, "on_each_pair's_order": {"agree": 1, "disagree": 0}, "mean_difference": 0.13, "mean_absolute_difference_as_percent_of_the_mean_size": 3.5, "mean_absolute_difference_in_changes_between_members_as_percent_of_their_mean_size": 18.9}}}]}